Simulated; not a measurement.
{"material": "P6₃/mmc BN(0001) on Fm-3m K₂S(111)", "family": "junctions of semiconductors and insulators", "design": {"substrate": "K2S", "film": "BN", "fit": 1}, "method": "One abrupt interface between two stoichiometric slabs in vacuum, at 0 K, with the film strained to the substrate. Indices are on the axes of each space group's standard setting. Each crystal was relaxed beforehand in r²SCAN+rVV10 in VASP. The learned potential PET-MAD ranked its faces and endings, and with D3 chose the arrangement, and but for magnetic metals and some other magnets set the film's thinning and inner displacements and each slab's far face, which DFT holds as they are. r²SCAN+rVV10 in our DFT code (PAW, 480 eV, dipole correction) relaxed up to 6 Å on each side of the interface, and the same atoms of each slab alone, for up to three pairs of endings. The values are those of the pair with the highest work of separation less the cost of its two cuts, which is the potential's less what the bare slabs gain in DFT. Band edges are those of the unstrained bulk crystals in HSE06, plus any spin–orbit shift from r²SCAN in VASP, lined up by the atoms' potentials in each slab's middle, and followed to the interface along any field there.", "check_against_measurements": {"summary": "The valence offsets were compared with published measurements on 103 pairs, whatever face was measured, and the conduction offsets on 40, many of them derived from measured gaps. They were 0.91 and 0.93 eV off (root mean square). Half of the valence offsets were within 0.38 eV, but 19 missed by over 1 eV, and the worst by 3.9 eV. Sorted afterwards, those with a face that is said to be made neutral by a partly filled plane, or with a warning of a field, did no better than predicting no change, and those with a gap of over 6 eV were about 1.2 eV off. The work and the dipole are unchecked. About a fifth of the library was added after this comparison: most of its magnets, ordered alloys and semimetals, every crystal of over 24 atoms, and those with Pr, Nd or a noble gas.", "properties": {"valence offset": {"bar": "missed, with a mean error in a change of 0.92 eV, against a bar of 0.35 and 1.76 for predicting no change", "least_change_taken_as_resolved": "0.95 eV"}, "conduction offset": {"bar": "missed, with a mean error in a change of 0.70 eV, against a bar of 0.35 and 1.42 for predicting no change", "least_change_taken_as_resolved": "0.95 eV"}}}, "known_limit": "Our DFT code often warns that a k-mesh, which is shifted off Γ, lacks the crystal's symmetry. For 107 bulk crystals with that warning, the HSE06 gaps were within 0.1 eV of VASP's. Its effect on the slabs is untested.", "warnings": ["Nothing tests how far the two crystals would react in time, or whether this interface could be grown. Other faces, endings or oxygen contents can give very different values."], "substrate": {"formula": "K2S", "space_group": "Fm-3m", "lattice_lengths_A": [7.365, 7.365, 7.365], "face": "(111)", "cells_in_the_ending": 1, "outer_planes_before_relaxing": "K, S at 1.1 Å, K at 2.1 Å", "on_the_relaxed_bare_face": "each element's outermost atom lies at a depth of 0.0 Å for K and 1.1 Å for S", "hse06_gap_eV": 3.36, "r2scan_rvv10_gap_without_spin_orbit_coupling_eV": 2.68, "spin_orbit_coupling_included": false, "bare_ionisation_energy_eV": 3.85, "bare_electron_affinity_eV": 0.49}, "film": {"formula": "BN", "space_group": "P6_3/mmc", "lattice_lengths_A": [2.502, 2.502, 6.471], "face": "(0001)", "cells_in_the_ending": 1, "outer_planes_before_relaxing": "BN, BN at 3.2 Å", "on_the_relaxed_bare_face": "each element's outermost atom lies at a depth of 0.0 Å for N and 0.0 Å for B", "note": "The lattice lengths are the unstrained crystal's, and the bare levels the strained film's.", "hse06_gap_eV": 5.52, "r2scan_rvv10_gap_without_spin_orbit_coupling_eV": 4.72, "spin_orbit_coupling_included": false, "bare_ionisation_energy_eV": 6.61, "bare_electron_affinity_eV": 1.1}, "fit": "13 cells of BN(0001) on 3 of K₂S(111), with [7-5-20] along [1-21], in 70.5 Å² and 201 atoms; the film is strained by +0.0% and +0.0% in the plane and +0.4% along its normal", "values": {"valence_offset_eV": -2.69, "conduction_offset_eV": -0.53, "work_of_separation_J_per_m2": 0.23, "shortest_distance_across_A": 3.08, "interface_dipole_eV": 0.07, "alignment": "staggered (type II), with the lower conduction edge in BN and the higher valence edge in K₂S"}, "standard_errors": {}, "definitions": {"valence_offset_eV": "The film's valence edge less the substrate's.", "conduction_offset_eV": "The film's conduction edge less the substrate's.", "work_of_separation_J_per_m2": "The energy to part the interface into two relaxed slabs, with the film still strained.", "shortest_distance_across_A": "The shortest distance between an atom of the substrate and one of the film.", "interface_dipole_eV": "How far joining raises the film's levels against the substrate's, from where a common vacuum level puts them."}, "search": ["the learned potential PET-MAD, with D3's dispersion, relaxed 32 placings, and has a work of separation of 0.24 J/m² for this one", "K₂S ends, before relaxing and in one cell of its face, in K, S at 1.1 Å, K at 2.1 Å", "BN ends, before relaxing and in one cell of its face, in BN, BN at 3.2 Å"], "other_endings": [], "bonding": "shortest distance across 3.08 Å (B–K, the film's atom first); contacts within 1.17 times their covalent radii and 0.7 Å of both atoms' shortest: B–K 4.3 per nm² at 3.08–3.35 Å, N–K 1.4 per nm² at 3.08 Å", "structure": {"cell_A": [[0.0, 9.021, 0.0], [-7.812, -4.51, 0.0], [0.0, 0.0, 51.84]], "symbols": "K S K K S K K S K K S K K S K K S K K S K K S K K S K K S K K S K K S K K S K K S K K S K B N B N B N B N B N B N B N B N B N B N B N B N B N B N B N B N B N B N B N B N B N B N B N B N B N B N B N B N B N B N B N B N B N B N B N B N B N B N B N B N B N B N B N B N B N B N B N B N B N B N B N B N B N B N B N B N B N B N B N B N B N B N B N B N B N B N B N B N B N B N B N B N B N B N B N B N B N B N", "substrate_atoms": 45, "positions_from_the_learned_potential_A": [[-2.6, 1.51, 6.56], [-5.2, 3.01, 7.61], [-7.8, -4.5, 8.69], [-5.21, 3.01, 10.81], [-7.81, 4.51, 11.85], [-2.6, 1.5, 12.91], [-7.81, 4.51, 15.04], [-2.6, 1.5, 16.1], [-5.21, 3.01, 17.16], [-2.6, 1.5, 19.29], [-5.21, 3.01, 20.35], [-7.81, 4.51, 21.45], [-5.2, 3.01, 23.58], [-5.21, 0.03, 24.58], [-2.6, 1.52, 25.68], [-5.2, -3.0, 6.56], [-7.81, -1.5, 7.61], [-2.59, 4.52, 8.69], [-0.0, 3.01, 10.81], [-2.6, 4.51, 11.85], [-5.21, -3.01, 12.91], [-2.6, 4.51, 15.04], [-5.21, 6.01, 16.1], [-7.81, -1.5, 17.16], [-5.21, 6.01, 19.29], [-7.81, -1.5, 20.35], [-2.6, 4.51, 21.45], [-0.0, 3.02, 23.58], [-0.01, 0.01, 24.58], [-5.2, -2.99, 25.58], [-7.81, 1.51, 6.56], [-2.6, -1.5, 7.61], [-5.2, 0.01, 8.69], [-2.61, -1.51, 10.81], [-5.21, -0.0, 11.85], [-0.0, 6.01, 12.91], [-5.21, -0.0, 15.04], [-7.81, 1.5, 16.1], [-2.6, 7.52, 17.16], [-7.81, 1.5, 19.29], [-2.6, 7.52, 20.35], [-5.21, 0.0, 21.45], [-2.6, -1.48, 23.58], [-2.59, 4.52, 24.58], [-7.81, 1.52, 25.64], [-4.62, -0.49, 45.28], [-3.62, 0.55, 45.28], [-3.61, 0.56, 41.94], [-4.62, -0.48, 41.94], [-4.62, -0.47, 38.58], [-3.62, 0.57, 38.58], [-3.62, 0.57, 35.33], [-4.62, -0.47, 35.33], [-4.62, -0.49, 31.98], [-3.62, 0.55, 31.97], [-3.6, 0.54, 28.64], [-4.6, -0.5, 28.66], [-2.21, 0.2, 45.28], [-1.21, 1.25, 45.28], [-1.21, 1.26, 41.94], [-2.21, 0.22, 41.94], [-2.21, 0.22, 38.58], [-1.21, 1.26, 38.58], [-1.21, 1.26, 35.33], [-2.21, 0.22, 35.33], [-2.22, 0.2, 31.98], [-1.22, 1.24, 31.97], [-1.19, 1.23, 28.64], [-2.2, 0.19, 28.61], [-2.81, 6.8, 45.28], [-1.81, 7.84, 45.28], [-1.81, 7.85, 41.94], [-2.81, 6.81, 41.94], [-2.82, 6.81, 38.58], [-1.81, 7.85, 38.58], [-1.81, 7.85, 35.33], [-2.82, 6.81, 35.33], [-2.82, 6.79, 31.98], [-1.82, 7.83, 31.97], [-1.8, 7.82, 28.63], [-2.8, 6.78, 28.63], [-7.62, -3.61, 45.28], [-6.62, -2.57, 45.28], [-6.62, -2.56, 41.94], [-7.62, -3.6, 41.94], [-7.62, -3.6, 38.58], [-6.62, -2.56, 38.58], [-6.62, -2.56, 35.33], [-7.62, -3.6, 35.33], [-7.63, -3.62, 31.98], [-6.62, -2.58, 31.98], [-6.61, -2.58, 28.66], [-7.6, -3.63, 28.66], [-0.41, 7.49, 45.28], [-7.22, 4.02, 45.28], [-7.22, 4.03, 41.94], [-0.41, 7.5, 41.94], [-0.41, 7.51, 38.58], [-7.22, 4.04, 38.58], [-7.22, 4.04, 35.33], [-0.41, 7.51, 35.33], [-0.41, 7.49, 31.98], [-7.23, 4.02, 31.97], [-7.2, 4.01, 28.64], [-0.39, 7.48, 28.64], [-1.01, 5.06, 45.28], [-0.01, 6.1, 45.28], [-0.01, 6.12, 41.94], [-1.01, 5.08, 41.94], [-1.01, 5.08, 38.58], [-0.01, 6.12, 38.58], [-0.01, 6.12, 35.33], [-1.01, 5.08, 35.33], [-1.02, 5.06, 31.98], [-0.01, 6.1, 31.97], [-7.81, 1.58, 28.67], [-0.99, 5.05, 28.63], [-5.22, -2.92, 45.28], [-4.22, -1.88, 45.28], [-4.21, -1.86, 41.94], [-5.22, -2.9, 41.94], [-5.22, -2.9, 38.58], [-4.22, -1.86, 38.58], [-4.22, -1.86, 35.33], [-5.22, -2.9, 35.33], [-5.22, -2.92, 31.98], [-4.22, -1.88, 31.98], [-4.2, -1.89, 28.66], [-5.2, -2.93, 28.65], [-5.82, 3.67, 45.28], [-4.82, 4.72, 45.28], [-4.82, 4.73, 41.94], [-5.82, 3.69, 41.94], [-5.82, 3.69, 38.58], [-4.82, 4.73, 38.58], [-4.82, 4.73, 35.33], [-5.82, 3.69, 35.33], [-5.82, 3.67, 31.98], [-4.82, 4.71, 31.98], [-4.8, 4.7, 28.66], [-5.8, 3.66, 28.63], [-6.42, 1.25, 45.28], [-5.42, 2.29, 45.28], [-5.42, 2.3, 41.94], [-6.42, 1.26, 41.94], [-6.42, 1.26, 38.58], [-5.42, 2.3, 38.58], [-5.42, 2.3, 35.33], [-6.42, 1.26, 35.33], [-6.42, 1.24, 31.98], [-5.42, 2.28, 31.97], [-5.4, 2.27, 28.63], [-6.4, 1.23, 28.64], [-7.02, -1.18, 45.28], [-6.02, -0.14, 45.28], [-6.02, -0.13, 41.94], [-7.02, -1.17, 41.94], [-7.02, -1.17, 38.58], [-6.02, -0.13, 38.58], [-6.02, -0.13, 35.33], [-7.02, -1.17, 35.33], [-7.03, -1.19, 31.98], [-6.02, -0.15, 31.97], [-6.0, -0.16, 28.64], [-7.0, -1.2, 28.63], [-3.41, 4.37, 45.28], [-2.41, 5.41, 45.28], [-2.41, 5.42, 41.94], [-3.41, 4.38, 41.94], [-3.42, 4.38, 38.58], [-2.42, 5.42, 38.58], [-2.42, 5.42, 35.33], [-3.42, 4.38, 35.33], [-3.42, 4.36, 31.98], [-2.42, 5.4, 31.97], [-2.4, 5.4, 28.64], [-3.4, 4.36, 28.66], [-4.02, 1.94, 45.28], [-3.01, 2.98, 45.28], [-3.01, 2.99, 41.94], [-4.01, 1.95, 41.94], [-4.02, 1.96, 38.58], [-3.02, 3.0, 38.58], [-3.02, 3.0, 35.33], [-4.02, 1.96, 35.33], [-4.02, 1.94, 31.98], [-3.02, 2.98, 31.97], [-3.0, 2.97, 28.64], [-4.0, 1.93, 28.61], [-1.61, 2.63, 45.28], [-0.61, 3.67, 45.28], [-0.61, 3.69, 41.94], [-1.61, 2.65, 41.94], [-1.61, 2.65, 38.58], [-0.61, 3.69, 38.58], [-0.61, 3.69, 35.33], [-1.61, 2.65, 35.33], [-1.62, 2.63, 31.98], [-0.62, 3.67, 31.97], [-0.59, 3.66, 28.63], [-1.6, 2.62, 28.61]], "relaxed_positions_A": [[-2.6, 1.51, 6.56], [-5.2, 3.01, 7.61], [-7.8, -4.5, 8.69], [-5.21, 3.01, 10.81], [-7.81, 4.51, 11.85], [-2.6, 1.5, 12.91], [-7.81, 4.51, 15.04], [-2.6, 1.5, 16.1], [-5.21, 3.01, 17.16], [-2.6, 1.5, 19.29], [-5.21, 3.01, 20.35], [-7.81, 4.51, 21.42], [-5.2, 3.01, 23.54], [-5.21, 0.01, 24.62], [-2.6, 1.51, 25.63], [-5.2, -3.0, 6.56], [-7.81, -1.5, 7.61], [-2.59, 4.52, 8.69], [-0.0, 3.01, 10.81], [-2.6, 4.51, 11.85], [-5.21, -3.01, 12.91], [-2.6, 4.51, 15.04], [-5.21, 6.01, 16.1], [-7.81, -1.5, 17.16], [-5.21, 6.01, 19.29], [-7.81, -1.5, 20.35], [-2.6, 4.51, 21.42], [-0.0, 3.02, 23.54], [-0.0, 0.01, 24.62], [-5.21, -3.0, 25.57], [-7.81, 1.51, 6.56], [-2.6, -1.5, 7.61], [-5.2, 0.01, 8.69], [-2.61, -1.51, 10.81], [-5.21, 0.0, 11.85], [0.0, 6.01, 12.91], [-5.21, 0.0, 15.04], [-7.81, 1.5, 16.1], [-2.6, 7.52, 17.16], [-7.81, 1.5, 19.29], [-2.6, 7.52, 20.35], [-5.21, 0.0, 21.43], [-2.6, -1.49, 23.54], [-2.6, 4.52, 24.62], [-7.81, 1.51, 25.6], [-4.61, -0.5, 45.2], [-3.61, 0.54, 45.2], [-3.61, 0.55, 41.86], [-4.61, -0.49, 41.86], [-4.62, -0.48, 38.5], [-3.61, 0.56, 38.5], [-3.61, 0.56, 35.25], [-4.62, -0.48, 35.25], [-4.62, -0.49, 31.95], [-3.62, 0.55, 31.95], [-3.6, 0.54, 28.66], [-4.6, -0.5, 28.69], [-2.21, 0.19, 45.2], [-1.21, 1.23, 45.2], [-1.21, 1.25, 41.86], [-2.21, 0.21, 41.86], [-2.21, 0.21, 38.5], [-1.21, 1.25, 38.5], [-1.21, 1.25, 35.25], [-2.21, 0.21, 35.25], [-2.21, 0.2, 31.95], [-1.21, 1.24, 31.95], [-1.19, 1.23, 28.66], [-2.2, 0.2, 28.64], [-2.81, 6.79, 45.2], [-1.81, 7.83, 45.2], [-1.81, 7.84, 41.86], [-2.81, 6.8, 41.86], [-2.81, 6.8, 38.5], [-1.81, 7.84, 38.5], [-1.81, 7.84, 35.25], [-2.81, 6.8, 35.25], [-2.81, 6.79, 31.95], [-1.81, 7.83, 31.95], [-1.8, 7.83, 28.64], [-2.8, 6.79, 28.65], [-7.62, -3.62, 45.2], [-6.62, -2.58, 45.2], [-6.62, -2.57, 41.86], [-7.62, -3.61, 41.86], [-7.62, -3.61, 38.5], [-6.62, -2.57, 38.5], [-6.62, -2.57, 35.25], [-7.62, -3.61, 35.25], [-7.62, -3.62, 31.95], [-6.62, -2.57, 31.95], [-6.61, -2.58, 28.67], [-7.61, -3.62, 28.68], [-0.41, 7.48, 45.2], [-7.22, 4.01, 45.2], [-7.22, 4.02, 41.86], [-0.41, 7.49, 41.86], [-0.41, 7.49, 38.5], [-7.22, 4.03, 38.5], [-7.22, 4.03, 35.25], [-0.41, 7.49, 35.25], [-0.41, 7.49, 31.95], [-7.22, 4.02, 31.95], [-7.21, 4.01, 28.65], [-0.4, 7.48, 28.66], [-1.01, 5.05, 45.2], [-0.01, 6.09, 45.2], [-0.0, 6.1, 41.86], [-1.01, 5.06, 41.86], [-1.01, 5.07, 38.5], [-0.01, 6.11, 38.5], [-0.01, 6.11, 35.25], [-1.01, 5.07, 35.25], [-1.01, 5.06, 31.95], [-0.01, 6.1, 31.94], [-7.81, 1.58, 28.69], [-1.0, 5.05, 28.65], [-5.21, -2.93, 45.2], [-4.21, -1.89, 45.2], [-4.21, -1.88, 41.86], [-5.21, -2.92, 41.86], [-5.22, -2.91, 38.5], [-4.21, -1.87, 38.5], [-4.21, -1.87, 35.25], [-5.22, -2.91, 35.25], [-5.22, -2.92, 31.95], [-4.22, -1.88, 31.95], [-4.2, -1.88, 28.67], [-5.2, -2.93, 28.65], [-5.82, 3.66, 45.2], [-4.81, 4.7, 45.2], [-4.81, 4.72, 41.86], [-5.81, 3.68, 41.86], [-5.82, 3.68, 38.5], [-4.82, 4.72, 38.5], [-4.82, 4.72, 35.25], [-5.82, 3.68, 35.25], [-5.82, 3.67, 31.95], [-4.82, 4.71, 31.95], [-4.8, 4.7, 28.67], [-5.8, 3.66, 28.65], [-6.42, 1.23, 45.2], [-5.41, 2.28, 45.2], [-5.41, 2.29, 41.86], [-6.41, 1.25, 41.86], [-6.42, 1.25, 38.5], [-5.42, 2.29, 38.5], [-5.42, 2.29, 35.25], [-6.42, 1.25, 35.25], [-6.42, 1.24, 31.95], [-5.42, 2.28, 31.95], [-5.4, 2.28, 28.64], [-6.41, 1.24, 28.65], [-7.02, -1.19, 45.2], [-6.02, -0.15, 45.2], [-6.01, -0.14, 41.86], [-7.02, -1.18, 41.86], [-7.02, -1.18, 38.5], [-6.02, -0.14, 38.5], [-6.02, -0.14, 35.25], [-7.02, -1.18, 35.25], [-7.02, -1.19, 31.95], [-6.02, -0.15, 31.95], [-6.0, -0.15, 28.65], [-7.01, -1.19, 28.65], [-3.41, 4.36, 45.2], [-2.41, 5.4, 45.2], [-2.41, 5.41, 41.86], [-3.41, 4.37, 41.86], [-3.41, 4.37, 38.5], [-2.41, 5.41, 38.5], [-2.41, 5.41, 35.25], [-3.41, 4.37, 35.25], [-3.42, 4.36, 31.95], [-2.41, 5.41, 31.95], [-2.4, 5.4, 28.65], [-3.4, 4.36, 28.68], [-4.01, 1.93, 45.2], [-3.01, 2.97, 45.2], [-3.01, 2.98, 41.86], [-4.01, 1.94, 41.86], [-4.01, 1.94, 38.5], [-3.01, 2.98, 38.5], [-3.01, 2.98, 35.25], [-4.01, 1.94, 35.25], [-4.02, 1.94, 31.95], [-3.01, 2.98, 31.95], [-3.0, 2.97, 28.66], [-4.0, 1.93, 28.64], [-1.61, 2.62, 45.2], [-0.61, 3.66, 45.2], [-0.61, 3.68, 41.86], [-1.61, 2.64, 41.86], [-1.61, 2.64, 38.5], [-0.61, 3.68, 38.5], [-0.61, 3.68, 35.25], [-1.61, 2.64, 35.25], [-1.61, 2.63, 31.95], [-0.61, 3.67, 31.95], [-0.6, 3.66, 28.64], [-1.6, 2.62, 28.64]], "largest_force_eV_per_A": 0.018}, "run_times": ["structure search with the learned potential PET-MAD and D3 (201 atoms): 1,307 s on 16 vCPUs (AMD EPYC).", "r²SCAN+rVV10 potentials and edges of a bulk crystal in our DFT code, 2 runs (3 to 4 atoms): 3 to 11 s each on 16 vCPUs (AMD EPYC).", "HSE06 band edges of a bulk crystal in our DFT code, 2 runs (3 to 4 atoms): 4 to 8 s each on 16 vCPUs (AMD EPYC).", "r²SCAN+rVV10 relaxation of a slab in our DFT code, 3 runs (45 to 201 atoms): 19 to 187 s each on 16 vCPUs (AMD EPYC).", "r²SCAN+rVV10 single point of a slab in our DFT code, 3 runs (45 to 201 atoms): 31 to 293 s each on 16 vCPUs (AMD EPYC, Intel Xeon)."]}